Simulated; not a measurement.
{"formula": "Mg5Rh6Te", "space_group": "Cmmm", "property": "Bader charges", "method": {"name": "r²SCAN, with Bader's analysis of the density", "program": "our DFT code", "known_error": "In our tests on over 100 crystals, our DFT code's and VASP's mean charges of an element differed by 0.01 e in the median, and by about 0.3 e at most, in perchlorates, where our DFT code's match a calculation with all the electrons."}, "notes": ["Sites are numbered by element in the order of the structure's list, and are given only where an element's atoms differ by 0.05 e or more.", "A Bader charge is not an oxidation state: in a salt it's usually smaller, and in an alloy it also counts how the atoms share the space.", "Our own script averages the atoms' charges, and gives any maximum of the density on a bond between two like atoms of a non-metal or metalloid to those atoms.", "Electrons between the atoms, as in an electride, count as an atom's unless the density has a maximum there.", "The values leave out spin–orbit coupling."], "values": {"mean_charges_e": {"Mg": 1.59, "Rh": -1.36, "Te": 0.18}, "charges_of_unlike_sites_e": {"Rh1": -1.16, "Rh2": -1.46}, "mean_basin_volumes_Å3": {"Mg": 5.1, "Rh": 22.7, "Te": 18.0}}, "structure": {"cell": {"a": 4.405, "b": 13.179, "c": 6.204}, "sites": [["Mg", "2a", 0, 0, 0], ["Mg", "4i", 0, 0.3327, 0], ["Mg", "4j", 0, 0.3262, 0.5], ["Rh", "4l", 0, 0.5, 0.2574], ["Rh", "8n", 0, 0.1627, 0.2525], ["Te", "2d", 0, 0, 0.5]], "relaxed_in": "r²SCAN", "starting_structure": "a guess, made by putting other elements into another crystal's structure, and relaxing or resizing it with learned potentials"}, "ground_state": {"method": "r²SCAN", "program": "our DFT code", "energy_above_hull_meV_per_atom": 0, "magnetic_order": "none"}, "run_times": {"this_property": ["Our DFT code, r²SCAN single point with Bader charges (12 atoms, 480 k-points): 37 s on 4 vCPUs (AMD EPYC)."]}}